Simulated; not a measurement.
{"property": "nucleation of a metal on a surface: a small cluster, flat against heaped", "metal": "Fe", "atoms": 3, "substrate": "α-cristobalite SiO₂(101) with 4.9 F per nm²", "series": ["Fe clusters on α-cristobalite SiO₂(101) with 4.9 F per nm², by the number of atoms", "Clusters of 3 atoms on α-cristobalite SiO₂(101) with 4.9 F per nm², by the metal", "Clusters of 3 Fe atoms, by the substrate"], "slab": "The slab was cut from the bulk crystal, with two sheets of tetrahedra. Its lowest layers are held at the bulk's places, and their cut bonds are capped with H. Its top was annealed with the learned potential PET-MAD-S 1.6, and r²SCAN+rVV10 then chose among several forms. Its cell has 104 atoms.", "method": "Plane-wave PAW DFT, with a dipole correction, a 2×2 k-mesh and 0.03 eV of Gaussian smearing, from which the energies are extrapolated to none. r²SCAN+rVV10 (cutoff 570 eV) chose the structures. PBEsol (510 eV) and rev-vdW-DF2 (510 eV) relaxed those again wherever they give a value, with no wider search. All are on r²SCAN+rVV10's lattice. In the DFT code each final energy had a search for lower electronic states with collinear spins, which doesn't try every magnetic order. There is no spin–orbit, zero-point or thermal term, and no vibrations were calculated. The free atom is in each method's lowest state, which needn't be the real atom's.", "search": "The learned potentials PET-MAD-S v1.6.0 and PET-OMat-S v1.0.0 (with D3) and a third one relaxed 434 random, grown and altered starts, some of them as deep as the lone adatom, and any that split or came within 4.3 Å of its periodic image was dropped. r²SCAN+rVV10 at 450 eV on a 1×1 k-mesh shifted off Γ began to relax 27 of their low structures, and went on with 10, of which 5 had the full settings. A potential also chose some of the relaxations' steps, but every structure here ends on DFT's own forces (at most 0.06 eV/Å, or 0.08 in the other relaxed methods).", "definitions": "A cluster is heaped if an atom sits on top of others, or stands over 1.2 Å above one and clearly further from the slab, so an upright one counts. Any other is called flat, and can be tilted, puckered or even three-dimensional. Either may be a saddle. One under which a bond of the slab has parted counts apart, as reacted. Reactions, alloying and defects weren't searched for. But for their difference, the energies are of the lower of flat and heaped, and a positive binding is a gain.", "known_errors": "This method missed our own marks against measurements. In r²SCAN+rVV10, dimers' binding on metals had a median error of 47% (0.09 eV; always guessing the measured median gives 34%), too strong in 6 of 14, with the right sign in 10 of 11 changes over 0.1 eV. Lone atoms' binding, nearly all on metals, had a median error of 26% (0.53 eV; always guessing the measured median gives 15%), too strong in 21 of 26, with the right sign in 48 of 62 changes over 0.1 eV. Whether the flat cluster of six is the lower gave the observed wetting in 50 of 59 pairs, and wrongly said 'wets' in 9 and 'does not wet' in 0, while guessing that metals alone are wetted gets 50. No nitride, silica or passivated face was among these. A search of twice the effort from another seed, on 25 random pairs of this sort, ended over 0.1 eV lower for 8 of 129 structures and as much higher for 1 (by at most 1.2 eV, or 11% of that one's binding against free atoms). It found 6 forms that the first hadn't, and missed 3. With a denser mesh (and a metal one layer thicker) or a wider sheet, the binding per atom of 12 clusters of four against free atoms moved by at most 0.09 eV (2%). Heaped less flat moved by at most 0.11 eV (10% of its mean size), but for one case whose new search missed the lowest heap, by 2.0 eV.", "doubts": ["Some of these results are doubtful; see the notes after them."], "note": "Its flat form's atoms differ in height by 0.9 Å, so that form isn't a level layer.", "energies_eV": {"heaped less flat, for the whole cluster (positive if flat is lower)": {"r²SCAN+rVV10": -0.23}, "binding per atom, against lone adatoms": {"r²SCAN+rVV10": 1.56, "PBEsol": 2.31, "rev-vdW-DF2": 1.76}, "binding of the last atom, against a lone adatom": {"r²SCAN+rVV10": 2.43, "PBEsol": 3.46, "rev-vdW-DF2": 2.66}, "energy per atom over the bulk metal": {"r²SCAN+rVV10": 3.14, "PBEsol": 3.25, "rev-vdW-DF2": 3.11}, "binding per atom, against free atoms": {"r²SCAN+rVV10": 1.75, "PBEsol": 2.4, "rev-vdW-DF2": 1.92}}, "agreement_on_the_sign": {"binding per atom, against lone adatoms": "all 3 methods agree"}, "changes_of_form": ["In rev-vdW-DF2 the flat cluster reacted with the surface.", "In PBEsol the heaped cluster became flat."], "reacted_over_the_lowest_intact_in_r²SCAN+rVV10_eV": -0.86, "structures_in_r²SCAN+rVV10": {"surface_cell_ang": [[12.86, 0.0], [-2.05, 12.69]], "flat": {"shape": "planar", "raised_atoms": 0, "distances_between_neighbours_ang": [2.21, 2.24, 2.27], "each_atom's_nearest_in_the_slab_ang": ["F 2.04, Si 2.27", "O 2.29", "O 2.20, F 2.37, Si 2.50"], "heights_over_the_clean_slab's_highest_atom_but_H_ang": [0.62, 0.56, -0.24], "largest_move_of_a_slab_atom_but_H_ang": 1.11, "bader_charge_e": 0.79, "atoms'_Hirshfeld_moments_muB": [2.4, 2.9, 2.8], "moment_of_the_cell_muB": 8.0, "highest_filled_and_lowest_empty_level_on_the_mesh_from_the_vacuum_eV": [-3.9, -3.3], "binding_within_the_cluster_lifted_off_and_frozen_eV": 4.29, "binding_of_that_frozen_cluster_to_the_slab_eV": 0.72, "distance_to_its_periodic_image_ang": 10.6, "atoms_from_its_middle_ang": ["Fe -0.68 1.04 0.31", "Fe -0.49 -1.19 0.24", "Fe 1.16 0.15 -0.55"], "nearest_slab_atoms_ang": ["F -1.26 2.57 -0.92", "O 0.38 -0.10 -2.59", "Si -0.60 1.24 -1.96", "O -0.85 -2.37 -1.69", "F 3.02 -1.29 -0.88", "F 2.99 2.23 -0.38", "Si 0.14 -1.67 -2.80", "O -2.07 0.78 -2.62", "F -2.28 -3.91 -0.30", "Si 3.08 -2.00 -2.32", "O 1.59 -2.42 -2.73", "Si -2.13 -3.37 -1.77"]}, "heaped": {"shape": "planar", "raised_atoms": 1, "distances_between_neighbours_ang": [2.23, 2.29, 2.33], "each_atom's_nearest_in_the_slab_ang": ["F 3.10", "F 2.07", "O 2.02"], "heights_over_the_clean_slab's_highest_atom_but_H_ang": [1.91, 0.75, 0.35], "largest_move_of_a_slab_atom_but_H_ang": 1.61, "bader_charge_e": 1.02, "atoms'_Hirshfeld_moments_muB": [3.6, 3.1, 3.1], "moment_of_the_cell_muB": 10.0, "highest_filled_and_lowest_empty_level_on_the_mesh_from_the_vacuum_eV": [-4.51, -3.4], "binding_within_the_cluster_lifted_off_and_frozen_eV": 4.29, "binding_of_that_frozen_cluster_to_the_slab_eV": 0.95, "distance_to_its_periodic_image_ang": 10.9, "atoms_from_its_middle_ang": ["Fe 0.81 -0.58 0.91", "Fe -1.20 -0.46 -0.25", "Fe 0.39 1.04 -0.65"], "nearest_slab_atoms_ang": ["O 0.08 2.09 -2.36", "F -2.66 -0.24 -1.72", "Si -1.39 0.95 -2.27", "F -1.34 -3.08 -1.46", "F 2.25 -2.55 -1.00", "O 1.19 -1.13 -2.86", "Si 1.01 2.86 -3.42"]}, "reacted": {"shape": "planar", "distances_between_neighbours_ang": [2.25, 2.25, 2.4], "each_atom's_nearest_in_the_slab_ang": ["F 1.92", "O 2.21", "F 1.96"], "heights_over_the_clean_slab's_highest_atom_but_H_ang": [0.42, 0.28, 2.35], "slab_bonds_parted": {"F–Si": 1}, "largest_move_of_a_slab_atom_but_H_ang": 2.84, "bader_charge_e": 1.27, "atoms'_Hirshfeld_moments_muB": [3.1, 3.2, 3.6], "moment_of_the_cell_muB": 10.0, "highest_filled_and_lowest_empty_level_on_the_mesh_from_the_vacuum_eV": [-4.58, -3.41], "distance_to_its_periodic_image_ang": 10.9, "atoms_from_its_middle_ang": ["Fe -0.76 0.95 -0.60", "Fe 0.54 -0.88 -0.74", "Fe 0.22 -0.08 1.34"], "nearest_slab_atoms_ang": ["F -1.28 1.17 1.24", "O 0.17 -1.31 -2.87", "Si -0.73 0.16 -2.77", "F 2.89 -2.52 -1.50", "F 2.97 1.19 -1.00", "F -0.76 4.25 -1.04", "Si 0.01 -2.82 -3.43"]}}, "lone_adatom": {"binding_against_the_free_atom_eV": {"r²SCAN+rVV10": 0.19, "PBEsol": 0.09, "rev-vdW-DF2": 0.16}, "in_r²SCAN+rVV10": {"each_atom's_nearest_in_the_slab_ang": ["F 2.97"], "heights_over_the_clean_slab's_highest_atom_but_H_ang": [1.35], "largest_move_of_a_slab_atom_but_H_ang": 0.04, "bader_charge_e": 0.09, "atoms'_Hirshfeld_moments_muB": [4.0], "moment_of_the_cell_muB": 4.0, "highest_filled_and_lowest_empty_level_on_the_mesh_from_the_vacuum_eV": [-4.61, -3.46]}}, "free_atom's_unpaired_electrons": {"r²SCAN+rVV10": 4.0, "PBEsol": 4.0, "rev-vdW-DF2": 4.0, "HSE06+D3(BJ)": 4.0}, "bulk_metal_cohesive_energy_eV": {"r²SCAN+rVV10": 4.88, "PBEsol": 5.66, "rev-vdW-DF2": 5.03}, "clean_slab_in_r²SCAN+rVV10": {"band_edges_from_the_vacuum_on_a_2x2_mesh_through_Gamma_eV": [-9.39, -2.32]}, "other_runs": "Those of the lone adatom, the clean slab and the other references are in this pair's record of two atoms, and each smaller cluster's in its own.", "notes_on_the_results": {"doubts": ["With 2 and 3 Fe a reacted structure lies lower in r²SCAN+rVV10, so the intact ones that the energies use are only metastable."]}, "run_times": ["relaxations with a learned potential, and not DFT, 4 runs (107 atoms): 1 to 17 s each on one shared H100.", "search for a cluster's structures on the learned potential PET-MAD-S v1.6.0 (107 atoms): 555 s on 8 vCPUs (AMD EPYC).", "search for a cluster's structures on the learned potential PET-OMat-S v1.0.0 (107 atoms): 656 s on 8 vCPUs (AMD EPYC).", "r²SCAN+rVV10 points of a first look at a cluster, in the DFT code, 10 runs (107 atoms): 148 to 362 s each on 8 vCPUs (AMD EPYC, AMD EPYC 9755, Intel Xeon).", "r²SCAN+rVV10 points of a first look at a cluster (first steps chosen on PET-OMat-S v1.0.0, corrected to them), in the DFT code, 10 runs (107 atoms): 302 to 905 s each on 8 vCPUs (AMD EPYC, AMD EPYC 9755, Intel Xeon).", "r²SCAN+rVV10 points of a first look at a cluster (first steps chosen on PET-MAD-S v1.6.0, corrected to them), in the DFT code, 7 runs (107 atoms): 128 to 429 s each on 8 vCPUs (AMD EPYC, AMD EPYC 9755, Intel Xeon).", "r²SCAN+rVV10 points that relax a cluster, in the DFT code, 8 runs (107 atoms): 160 to 521 s each on 8 vCPUs (AMD EPYC).", "r²SCAN+rVV10 points that relax a cluster (first steps chosen on PET-OMat-S v1.0.0, corrected to them), in the DFT code (107 atoms): 516 s on 8 vCPUs (AMD EPYC).", "r²SCAN+rVV10 points that relax a cluster, with the search for lower states, in the DFT code, 5 runs (107 atoms): 620 to 1,864 s each on 16 vCPUs (AMD EPYC, Intel Xeon).", "search for a cluster's structures at the lone adatom's depth, on the learned potential PET-MAD-S v1.6.0 (107 atoms): 148 s on 16 vCPUs (AMD EPYC).", "search for a cluster's structures at the lone adatom's depth, on the learned potential PET-OMat-S v1.0.0 (107 atoms): 105 s on 16 vCPUs (Intel Xeon).", "r²SCAN+rVV10 points that relax a cluster (first steps chosen on PET-MAD-S v1.6.0, corrected to them), in the DFT code (107 atoms): 1,041 s on 8 vCPUs (Intel Xeon).", "PBEsol points that relax a cluster, with the search for lower states, in the DFT code, 3 runs (107 atoms): 338 to 776 s each on 16 vCPUs (AMD EPYC).", "rev-vdW-DF2 points that relax a cluster, with the search for lower states, in the DFT code, 4 runs (107 atoms): 690 to 1,421 s each on 16 vCPUs (AMD EPYC, Intel Xeon).", "r²SCAN+rVV10 single points of a cluster lifted off its slab, with the search for lower states, in the DFT code, 2 runs (3 atoms): 395 to 430 s each on 8 vCPUs (AMD EPYC, Intel Xeon)."]}